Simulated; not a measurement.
{"material": "amorphous Si₇₁Al₂₁Mg₈ oxide", "family": "silicate, aluminate and oxynitride glasses", "design": {"Al": 21, "Mg": 8, "Sr": 0, "La": 0, "Y": 0, "Sc": 0, "Ta": 0, "Ti": 0, "nitrogen": 0}, "nominal_atomic_percent": {"Si": 25.22, "Al": 7.46, "Mg": 2.84, "O": 64.48}, "method": "One small cell of this glass, which a learned potential quenched from the melt. r²SCAN in the DFT code relaxed the atoms without spin, in a cell whose volume the potential had set, and HSE06 was run on the result. A gap lies between a cell's highest filled and lowest empty levels at Γ, so tail and defect states count. The formation energy is from the elements' crystals and O₂ and N₂ molecules, with no correction. The quench is many orders of magnitude faster than any real melt's, and the glass has no hydrogen or pores, so a deposited film may be denser or lighter. This composition may crystallise or unmix when it is really melted.", "check_against_measurements": "None of these values has been checked against measurements.", "atoms_in_the_cell": {"Al": 6, "Mg": 2, "O": 51, "Si": 20}, "shows_crystalline_order": false, "formation_energy_ev_per_atom": -2.951, "r2scan_gap_ev": 4.788, "hse06_gap_ev": 5.901, "relaxation": {"converged": true, "steps": 8, "energy_change_ev": -0.078, "largest_force_left_ev_per_angstrom": 0.023}, "structure_from_the_learned_potential": {"cubic_cell_side_angstrom": 10.437, "positions_angstrom": {"Al": [[10.258, 8.088, 7.917], [4.873, 8.651, 9.653], [1.367, 7.323, 2.495], [7.313, 6.114, 10.219], [1.961, 8.107, 6.427], [1.723, 5.454, 5.033]], "Mg": [[1.912, 6.233, 9.82], [3.39, 4.784, 7.15]], "O": [[1.489, 8.833, 8.034], [2.311, 5.943, 3.364], [6.714, 7.833, 2.764], [1.371, 10.239, 10.168], [4.588, 2.843, 10.347], [2.035, 2.449, 10.251], [8.48, 2.517, 5.908], [9.85, 4.201, 7.438], [8.814, 2.227, 3.272], [10.217, 4.578, 10.013], [9.09, 1.898, 8.443], [0.329, 6.51, 8.503], [6.17, 8.697, 5.108], [0.869, 2.637, 3.919], [2.132, 3.921, 5.765], [8.354, 7.385, 4.863], [2.824, 9.251, 5.589], [8.814, 8.691, 8.489], [6.498, 2.652, 8.483], [3.103, 7.852, 9.816], [0.134, 7.909, 3.518], [0.137, 8.054, 6.148], [2.492, 6.465, 6.273], [2.42, 8.625, 2.189], [2.94, 4.667, 9.08], [0.513, 1.988, 6.519], [6.127, 7.45, 0.188], [7.086, 0.77, 4.487], [6.136, 6.047, 4.562], [4.938, 4.377, 6.178], [2.748, 1.408, 5.237], [2.929, 0.716, 1.556], [7.353, 0.172, 9.412], [0.77, 6.416, 1.096], [6.074, 8.565, 8.397], [8.221, 5.899, 8.739], [3.841, 10.028, 9.119], [6.676, 3.435, 4.294], [0.35, 1.546, 1.582], [6.142, 4.86, 10.236], [4.46, 6.586, 2.06], [8.53, 6.013, 1.048], [7.363, 2.469, 0.237], [3.016, 4.525, 1.234], [10.21, 4.143, 2.12], [4.416, 4.372, 3.532], [0.029, 5.744, 4.944], [4.124, 10.216, 3.592], [4.976, 0.36, 5.994], [7.473, 10.191, 6.835], [4.781, 9.13, 1.293]], "Si": [[5.55, 7.696, 1.687], [3.643, 0.089, 5.121], [7.746, 2.256, 4.488], [7.412, 9.429, 8.276], [3.494, 9.79, 2.186], [6.437, 10.223, 5.605], [9.68, 5.264, 8.625], [7.67, 1.729, 9.216], [6.842, 7.457, 4.354], [9.962, 5.304, 1.034], [6.09, 3.301, 9.968], [2.424, 9.319, 9.317], [10.251, 2.626, 2.689], [5.556, 4.527, 4.742], [1.633, 1.132, 0.666], [1.557, 2.454, 5.359], [3.166, 3.605, 10.299], [3.609, 5.3, 2.527], [9.566, 2.644, 7.073], [9.938, 7.245, 4.818]]}}, "structure_relaxed_by_dft": {"cubic_cell_side_angstrom": 10.437, "positions_angstrom": {"Al": [[10.242, 8.11, 7.891], [4.852, 8.672, 9.693], [1.352, 7.311, 2.496], [7.3, 6.096, 10.187], [1.966, 8.083, 6.42], [1.721, 5.435, 5.042]], "Mg": [[1.884, 6.204, 9.815], [3.404, 4.758, 7.159]], "O": [[1.48, 8.853, 8.017], [2.305, 5.944, 3.366], [6.714, 7.843, 2.786], [1.355, 10.241, 10.168], [4.605, 2.821, 10.321], [2.044, 2.452, 10.295], [8.528, 2.55, 5.882], [9.895, 4.218, 7.418], [8.788, 2.237, 3.242], [10.245, 4.595, 9.992], [9.104, 1.927, 8.422], [0.327, 6.533, 8.482], [6.198, 8.732, 5.13], [0.848, 2.641, 3.917], [2.165, 3.9, 5.742], [8.348, 7.348, 4.886], [2.829, 9.218, 5.571], [8.79, 8.695, 8.466], [6.494, 2.629, 8.452], [3.06, 7.844, 9.791], [0.111, 7.888, 3.51], [0.14, 8.033, 6.13], [2.494, 6.435, 6.289], [2.409, 8.615, 2.202], [2.932, 4.65, 9.102], [0.545, 1.987, 6.523], [6.134, 7.442, 0.2], [7.065, 0.82, 4.517], [6.093, 6.078, 4.601], [4.976, 4.358, 6.234], [2.731, 1.375, 5.176], [2.919, 0.695, 1.571], [7.381, 0.202, 9.442], [0.752, 6.409, 1.094], [6.057, 8.613, 8.435], [8.226, 5.877, 8.723], [3.826, 10.044, 9.14], [6.699, 3.488, 4.308], [0.342, 1.524, 1.59], [6.087, 4.878, 10.133], [4.484, 6.572, 2.086], [8.503, 5.952, 1.032], [7.408, 2.557, 0.187], [3.056, 4.517, 1.255], [10.221, 4.128, 2.104], [4.397, 4.375, 3.602], [0.028, 5.71, 4.942], [4.153, 10.177, 3.594], [4.952, 0.355, 6.007], [7.439, 10.252, 6.868], [4.769, 9.105, 1.275]], "Si": [[5.571, 7.686, 1.696], [3.646, 0.058, 5.112], [7.754, 2.289, 4.488], [7.396, 9.474, 8.297], [3.497, 9.767, 2.193], [6.427, 10.261, 5.619], [9.693, 5.275, 8.61], [7.687, 1.76, 9.197], [6.834, 7.466, 4.376], [9.952, 5.281, 1.016], [6.096, 3.316, 9.911], [2.415, 9.327, 9.309], [10.242, 2.618, 2.683], [5.558, 4.541, 4.794], [1.631, 1.123, 0.682], [1.567, 2.443, 5.344], [3.193, 3.596, 10.319], [3.623, 5.291, 2.562], [9.601, 2.663, 7.061], [9.93, 7.213, 4.81]]}}, "run_times": ["a learned potential's quench at 7 K/ps in LAMMPS, 4 melts to a run, 4 runs (400 to 402 atoms): 2,792 to 2,838 s each on 4 vCPUs (AMD EPYC).", "a learned potential's quench of 6 small cells in LAMMPS (79 atoms): 163 s on 4 vCPUs (AMD EPYC).", "r²SCAN relaxation, 6 runs (79 to 81 atoms): 22 to 120 s each on 16 vCPUs (Intel Xeon).", "r²SCAN single point, 6 runs (79 to 81 atoms): 6 to 14 s each on 16 vCPUs (Intel Xeon).", "HSE06 single point, 6 runs (79 to 81 atoms): 13 to 42 s each on 16 vCPUs (Intel Xeon)."]}